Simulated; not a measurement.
{"property": "binding of a point defect to a dislocation", "host": "Nb", "host_structure": "bcc", "dislocation": "1/2⟨111⟩ screw dislocation", "burgers_vector": "1/2⟨111⟩, 2.83 Å long", "line": "⟨111⟩", "defect": "Mo in place of Nb", "series": ["Substitutes for Nb, and its vacancy, at the 1/2⟨111⟩ screw dislocation in Nb, by defect", "Mo in place of Nb at the dislocations of Nb, by dislocation", "Substitutional Mo at the 1/2⟨111⟩ screw dislocation in bcc elements, by host"], "definition": "The defect's energy in the perfect crystal less that at its best place found at the core, each over the same cell without it, so that a positive value means attraction. The defect is defined by the atoms added and removed, and may take any shape.", "cell": "A periodic cell of 405 atoms, 8.5 Å long along the line, has two straight dislocations of opposite sign. Each lies 20 Å from the nearest other, and the cell was strained to cancel its mean normal stresses across the line, which leaves shear stresses of up to 0.1 GPa. One dislocation takes the defect.", "method": "Plane-wave PAW DFT in our DFT code, at 0 K, with no vibrations or spin–orbit coupling. Every run has a cutoff of 330 eV (the middle of its fade, and below the program's default for many elements) and Gaussian smearing of 0.25 eV. PBEsol relaxed the structures, at its own lattice. The values in r²SCAN and RPBE are single points on those, scaled to each one's own volume. Each supercell's energy follows our DFT code's search for lower electronic states, magnetic ones included. The reference is a perfect supercell of 216 atoms with the same length along the line. Forces are under 0.02 eV/Å, with the atoms over 11 Å across the line from the defect held, on a 1×1×2 k-mesh that is shifted by a quarter step. Half-shifted meshes of 2×2×7 and 3×3×7 in the two cells, run from the same moments with no new search, change PBEsol's binding by +0.01 eV, which is added to each method's value. They also decide between places within 0.08 eV.", "search": "At the core the learned potential PET-MAD made 31 relaxations, from unlike sites and from random leaps. DFT relaxed 5 structures: the lowest of those and some sites picked for their strain or bonding. The perfect crystal was searched likewise, with 1 in DFT.", "known_errors": "This kind of calculation narrowly missed its check against measurements. r²SCAN gave 9 of 13 bindings within a factor of 1.5 (median error 18%), while H in Al, N in Fe, O in Ta and Ag in Al were 36 to 70% too weak. Differences between like cases had 13 of 16 signs right, but a median error of 53%, where 50% was allowed. That covers only the hosts Al, Fe, Ni, Cu, Ag, Ta and W. In a test with embedded-atom potentials, this cell bound a vacancy 1% more strongly in W and 7% more strongly in Fe than a cell over twice as wide. In 5 DFT repeats, a line at least half as long again changed the binding by 0.015 eV (3%) on average. In 11 random cases, a search twice as wide and from another seed changed none by over 0.03 eV (3%). On nine bindings in Al, Cu, Mo and W, eight of them in smaller cells, r²SCAN in VASP differed by 0.012 eV (2%) on average, and by at most 0.035 eV (9%). On 27 in Al, Nb and Ta it differed by 0.029 eV (4%) on average, and most for Fe, whose moments differed too: by 0.12 eV (14%) in Ta, and by 0.23 eV in Nb, where our DFT code found no binding. In 58 tests of r²SCAN, PBEsol and RPBE on small cells, these settings gave forces within 0.5% of those at 600 eV with the default cores.", "doubts": ["Some of these results are doubtful; see the notes after them."], "binding_energy_eV": {"PBEsol": -0.01, "r²SCAN": -0.01, "RPBE": -0.01}, "agreement": "At least one is within 0.03 eV of zero, so the sign is unsure. They span 0.00 eV, or 0% of their mean size.", "second_code": {"about": "r²SCAN single points on the same structures and k-points, in VASP at 520 eV with its own PAW files and from the same starting moments, without the finer meshes' correction.", "binding_eV": {"VASP": 0.0, "our DFT code": -0.01}}, "by_place": {"about": "PBEsol's binding at each unlike place that it relaxed, on the relaxations' mesh, plus the finer meshes' change of the best place's binding. So the other rows can be 0.1 eV off.", "columns": ["x from the core's middle (Å)", "y", "the clean site's volume (% over the crystal's)", "nearest atoms", "binding (eV)"], "rows": [[1.5, 8.8, -0.6, "14 Nb at 2.69–3.33 Å", -0.01], [9.7, -9.7, 0.1, "14 Nb at 2.77–3.29 Å", -0.01, "between the dislocations"], [-3.8, 4.1, -0.1, "14 Nb at 2.69–3.36 Å", -0.05], [-2.6, 1.8, 0.8, "12 Nb at 2.70–3.30 Å", -0.11], [-1.2, -0.6, 2.8, "12 Nb at 2.69–3.33 Å", -0.24]]}, "structures_in_PBEsol": {"about": "Of the main states. Atoms are given in Å from the guest, with z along the line, and at the core y normal to {110}. The crystal's nearest neighbours are 2.83 Å apart. A Löwdin charge depends on its basis, and suits only a comparison of the two places.", "clean_core": {"atoms_unlike_the_crystal's_by_common_neighbour_analysis_in_2.83_ang_of_line": {"other": 3}}, "at_the_core": {"ang_from_the_core's_middle": 8.9, "clean_site's_Voronoi_volume_percent_over_the_crystal's": -0.6, "nearest_atoms": "14 Nb at 2.69–3.33 Å", "ang_off_its_site": 0.0, "host_atoms_that_moved_over_0.3_bonds": 0, "Lowdin_charge_e": 0.09, "moment_added_to_the_cell_muB": 0.0, "atoms": ["Mo 0.00 0.00 0.00", "Nb -2.58 0.00 -0.77", "Nb 2.57 -0.01 0.79", "Nb 0.01 0.00 2.80", "Nb 0.00 0.00 -2.80", "Nb 1.29 2.31 -1.01", "Nb -1.29 2.32 1.01", "Nb -1.29 -2.31 1.02", "Nb 1.29 -2.33 -1.03", "Nb -1.31 -2.34 -1.80", "Nb 1.31 -2.36 1.79", "Nb 1.31 2.35 1.82", "Nb -1.31 2.35 -1.82", "Nb 2.61 -0.01 -2.04", "Nb -2.62 0.00 2.06"]}, "in_the_perfect_crystal": {"nearest_atoms": "14 Nb at 2.79–3.28 Å", "ang_off_its_site": 0.0, "host_atoms_that_moved_over_0.3_bonds": 0, "Lowdin_charge_e": 0.09, "moment_added_to_the_cell_muB": 0.0, "atoms": ["Mo 0.00 0.00 0.00", "Nb -1.31 -2.28 0.93", "Nb 1.31 2.28 -0.93", "Nb -2.63 0.00 -0.93", "Nb -1.31 2.28 0.93", "Nb 2.63 0.00 0.93", "Nb 1.32 -2.28 -0.93", "Nb 0.00 0.00 -2.80", "Nb 0.00 0.00 2.80", "Nb -1.33 -2.31 -1.89", "Nb 1.34 -2.32 1.89", "Nb 1.34 2.32 1.89", "Nb -1.34 2.32 -1.89", "Nb -2.67 0.00 1.90", "Nb 2.67 0.00 -1.90"]}}, "notes_on_the_results": {"doubts": ["The defect is hardly bound or is repelled, so the value is only that of the best place tried, 9 Å from the core's middle, and would tend to zero farther out."]}, "run_times": ["PBEsol relaxation of the host alone in the dipole's cell, with a search for lower electronic states, in our DFT code (405 atoms): 86 s on one H200.", "a search of a defect's sites and shapes, with the learned potential PET-MAD, 2 runs (216 to 405 atoms): 88 to 105 s each on 16 vCPUs (AMD EPYC).", "PBEsol relaxation of the defect in the dipole's cell, with a search for lower electronic states, in our DFT code, 5 runs (405 atoms): 79 to 81 s each on one H100.", "PBEsol single point of the host alone in the dipole's cell, on a finer mesh, in our DFT code (405 atoms): 27 s on one H200.", "PBEsol single point of the defect in the dipole's cell, on a finer mesh, in our DFT code, 2 runs (405 atoms): 27 s each on one H100.", "r²SCAN single point of the defect in the dipole's cell, with a search for lower electronic states, in our DFT code (405 atoms): 125 s on one H100.", "r²SCAN single point of the host alone in the dipole's cell, with a search for lower electronic states, in our DFT code (405 atoms): 124 s on one H100.", "RPBE single point of the defect in the dipole's cell, with a search for lower electronic states, in our DFT code (405 atoms): 70 s on one H100.", "RPBE single point of the host alone in the dipole's cell, with a search for lower electronic states, in our DFT code (405 atoms): 76 s on one H200.", "PBEsol relaxation of the host alone in the perfect supercell, with a search for lower electronic states, in our DFT code (216 atoms): 707 s on 16 vCPUs (AMD EPYC).", "PBEsol relaxation of the defect in the perfect supercell, with a search for lower electronic states, in our DFT code (216 atoms): 28 s on one H100.", "PBEsol single point of the host alone in the perfect supercell, on a finer mesh, in our DFT code (216 atoms): 22 s on one H200.", "PBEsol single point of the defect in the perfect supercell, on a finer mesh, in our DFT code (216 atoms): 20 s on one H100.", "r²SCAN single point of the defect in the perfect supercell, with a search for lower electronic states, in our DFT code (216 atoms): 41 s on one H100.", "r²SCAN single point of the host alone in the perfect supercell, with a search for lower electronic states, in our DFT code (216 atoms): 1,597 s on 16 vCPUs (AMD EPYC).", "RPBE single point of the defect in the perfect supercell, with a search for lower electronic states, in our DFT code (216 atoms): 25 s on one H100.", "RPBE single point of the host alone in the perfect supercell, with a search for lower electronic states, in our DFT code (216 atoms): 891 s on 16 vCPUs (AMD EPYC)."]}